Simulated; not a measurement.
{"material": "F-43m YPtSb(100) on Fm-3m MgO(100)", "family": "junctions of semiconductors and insulators", "design": {"substrate": "MgO", "film": "YPtSb", "fit": 1}, "method": "One abrupt interface between two stoichiometric slabs in vacuum, at 0 K, with the film strained to the substrate. Indices are on the axes of each space group's standard setting. Each crystal was relaxed beforehand in r²SCAN+rVV10 in VASP. The learned potential PET-MAD ranked its faces and endings, and with D3 chose the arrangement, and but for magnetic metals and some other magnets set the film's thinning and inner displacements and each slab's far face, which DFT holds as they are. r²SCAN+rVV10 in our DFT code (PAW, 480 eV, dipole correction) relaxed up to 6 Å on each side of the interface, and the same atoms of each slab alone, for up to three pairs of endings. The values are those of the pair with the highest work of separation less the cost of its two cuts, which is the potential's less what the bare slabs gain in DFT. Band edges are those of the unstrained bulk crystals in HSE06, plus any spin–orbit shift from r²SCAN in VASP, lined up by the atoms' potentials in each slab's middle, and followed to the interface along any field there.", "check_against_measurements": {"summary": "The valence offsets were compared with published measurements on 103 pairs, whatever face was measured, and the conduction offsets on 40, many of them derived from measured gaps. They were 0.91 and 0.93 eV off (root mean square). Half of the valence offsets were within 0.38 eV, but 19 missed by over 1 eV, and the worst by 3.9 eV. Sorted afterwards, those with a face that is said to be made neutral by a partly filled plane, or with a warning of a field, did no better than predicting no change, and those with a gap of over 6 eV were about 1.2 eV off. The work and the dipole are unchecked. About a fifth of the library was added after this comparison: most of its magnets, ordered alloys and semimetals, every crystal of over 24 atoms, and those with Pr, Nd or a noble gas.", "properties": {"valence offset": {"bar": "missed, with a mean error in a change of 0.92 eV, against a bar of 0.35 and 1.76 for predicting no change", "least_change_taken_as_resolved": "0.95 eV"}, "conduction offset": {"bar": "missed, with a mean error in a change of 0.70 eV, against a bar of 0.35 and 1.42 for predicting no change", "least_change_taken_as_resolved": "0.95 eV"}}}, "known_limit": "Our DFT code often warns that a k-mesh, which is shifted off Γ, lacks the crystal's symmetry. For 107 bulk crystals with that warning, the HSE06 gaps were within 0.1 eV of VASP's. Its effect on the slabs is untested.", "warnings": ["Nothing tests how far the two crystals would react in time, or whether this interface could be grown. Other faces, endings or oxygen contents can give very different values."], "caution": "Some of these results are doubtful; see the notes after them.", "substrate": {"formula": "MgO", "space_group": "Fm-3m", "lattice_lengths_A": [4.185, 4.185, 4.185], "face": "(100)", "cells_in_the_ending": 1, "outer_planes_before_relaxing": "MgO, MgO at 2.1 Å", "on_the_relaxed_bare_face": "each element's outermost atom lies at a depth of 0.0 Å for O and 0.0 Å for Mg", "hse06_gap_eV": 6.69, "r2scan_rvv10_gap_without_spin_orbit_coupling_eV": 5.78, "spin_orbit_coupling_included": false, "bare_ionisation_energy_eV": 6.3, "bare_electron_affinity_eV": -0.39}, "film": {"formula": "YPtSb", "space_group": "F-43m", "lattice_lengths_A": [6.566, 6.566, 6.566], "face": "(100)", "cells_in_the_ending": 2, "outer_planes_before_relaxing": "Pt, Y₂Sb₂ at 1.6 Å", "on_the_relaxed_bare_face": "each element's outermost atom lies at a depth of 0.0 Å for Pt, 1.0 Å for Sb and 1.1 Å for Y", "note": "The lattice lengths are the unstrained crystal's, and the bare levels the strained film's.", "hse06_gap_eV": 0.64, "r2scan_rvv10_gap_without_spin_orbit_coupling_eV": 0.53, "spin_orbit_coupling_included": true, "bare_ionisation_energy_eV": 3.83, "bare_electron_affinity_eV": 3.19}, "fit": "2 cells of YPtSb(100) on 5 of MgO(100), with [001] along [01-3], in 43.8 Å² and 132 atoms; the film is strained by +0.8% and +0.8% in the plane and −0.5% along its normal", "values": {"valence_offset_eV": 3.67, "conduction_offset_eV": -2.39, "work_of_separation_J_per_m2": 0.68, "shortest_distance_across_A": 2.28, "interface_dipole_eV": 1.2, "alignment": "straddling (type I), with the lower conduction edge in YPtSb and the higher valence edge in YPtSb"}, "standard_errors": {}, "definitions": {"valence_offset_eV": "The film's valence edge less the substrate's.", "conduction_offset_eV": "The film's conduction edge less the substrate's.", "work_of_separation_J_per_m2": "The energy to part the interface into two relaxed slabs, with the film still strained.", "shortest_distance_across_A": "The shortest distance between an atom of the substrate and one of the film.", "interface_dipole_eV": "How far joining raises the film's levels against the substrate's, from where a common vacuum level puts them."}, "search": ["the learned potential PET-MAD, with D3's dispersion, relaxed 32 placings, and has a work of separation of 0.75 J/m² for this one", "MgO ends, before relaxing and in one cell of its face, in MgO, MgO at 2.1 Å", "YPtSb(100) is made neutral by a partly filled outer plane, and ends, before relaxing and in 2 cells of its face, in Pt, Y₂Sb₂ at 1.6 Å"], "other_endings": [], "bonding": "shortest distance across 2.28 Å (Pt–O, the film's atom first); contacts within 1.17 times their covalent radii and 0.7 Å of both atoms' shortest: Pt–O 2.3 per nm² at 2.28 Å, Y–Mg 4.6 per nm² at 3.66 Å", "structure": {"cell_A": [[2.959, 5.918, 0.0], [-5.918, 2.959, 0.0], [0.0, 0.0, 56.0]], "symbols": "Mg O Mg O Mg O Mg O Mg O Mg O Mg O Mg O Mg O Mg O Mg O Mg O Mg O Mg O Mg O Mg O Mg O Mg O Mg O Mg O Mg O Mg O Mg O Mg O Mg O Mg O Mg O Mg O Mg O Mg O Mg O Mg O Mg O Mg O Mg O Mg O Mg O Mg O Mg O Mg O Mg O Mg O Mg O Mg O Mg O Pt Y Sb Y Sb Pt Pt Y Sb Y Sb Pt Pt Y Sb Y Sb Pt Pt Y Sb Y Sb Pt Pt Y Sb Y Sb Pt Pt Y Sb Y Sb Pt Pt Y Sb Y Sb Pt", "substrate_atoms": 90, "positions_from_the_learned_potential_A": [[-2.96, 2.96, 7.61], [-1.48, 4.44, 7.59], [-1.48, 4.44, 9.7], [-2.96, 2.96, 9.71], [-0.0, 5.92, 11.79], [-1.48, 4.44, 11.81], [-1.48, 4.44, 13.89], [-2.96, 5.92, 13.89], [-2.96, 2.96, 15.98], [-1.48, 4.44, 15.98], [-1.48, 4.44, 18.07], [-0.0, 2.96, 18.07], [-2.96, 2.95, 20.18], [-1.48, 4.44, 20.15], [-1.48, 4.44, 22.23], [-2.96, 2.95, 22.26], [-2.99, 2.96, 24.48], [-1.48, 4.44, 24.26], [-2.96, 5.92, 7.61], [-1.48, 7.4, 7.59], [-1.48, 7.4, 9.7], [-2.96, 5.92, 9.71], [-2.96, 2.96, 11.79], [-1.48, 7.4, 11.81], [-1.48, 7.4, 13.89], [-2.96, 8.88, 13.89], [-2.96, 5.92, 15.98], [-1.48, 7.4, 15.98], [-1.48, 7.4, 18.07], [-0.0, 5.92, 18.07], [-2.96, 5.92, 20.17], [-1.48, 7.4, 20.15], [-1.47, 7.4, 22.29], [-2.95, 5.92, 22.24], [-2.99, 5.91, 24.32], [-1.49, 7.38, 24.43], [2.96, 5.92, 7.61], [-4.44, 4.44, 7.59], [-4.44, 4.44, 9.7], [2.96, 5.92, 9.71], [-2.96, 5.92, 11.79], [-4.44, 4.44, 11.81], [-4.44, 4.44, 13.89], [0.0, 2.96, 13.89], [0.0, 0.0, 15.98], [-4.44, 4.44, 15.98], [-4.44, 4.44, 18.07], [-2.96, 2.96, 18.07], [-5.92, 2.96, 20.18], [-4.43, 4.44, 20.15], [-4.44, 4.42, 22.26], [-5.92, 2.96, 22.25], [-5.92, 2.96, 24.4], [-4.45, 4.45, 24.31], [-0.0, 2.96, 7.61], [1.48, 4.44, 7.59], [1.48, 4.44, 9.7], [-0.0, 2.96, 9.71], [2.96, 5.92, 11.79], [1.48, 4.44, 11.81], [1.48, 4.44, 13.89], [0.0, 5.92, 13.89], [0.0, 2.96, 15.98], [1.48, 4.44, 15.98], [1.48, 4.44, 18.07], [-2.96, 5.92, 18.07], [0.0, 2.95, 20.17], [1.48, 4.44, 20.15], [1.48, 4.45, 22.26], [-0.01, 2.96, 22.23], [0.03, 2.97, 24.32], [1.5, 4.43, 24.31], [-0.0, 5.92, 7.61], [-1.48, 1.48, 7.59], [-1.48, 1.48, 9.7], [-0.0, 5.92, 9.71], [-0.0, 2.96, 11.79], [-1.48, 1.48, 11.81], [-1.48, 1.48, 13.89], [-2.96, 2.96, 13.89], [0.0, 5.92, 15.98], [-1.48, 1.48, 15.98], [-1.48, 1.48, 18.07], [2.96, 5.92, 18.07], [0.0, 5.92, 20.18], [-1.48, 1.48, 20.16], [-1.49, 1.48, 22.29], [0.0, 5.93, 22.27], [0.04, 5.92, 24.47], [-1.46, 1.5, 24.43], [-2.95, 1.49, 48.41], [-2.33, 6.63, 47.3], [-3.72, 3.77, 47.36], [-0.62, 2.27, 47.3], [0.76, 5.12, 47.36], [0.0, 0.01, 45.7], [-1.48, 4.45, 45.7], [0.75, 5.18, 44.06], [-0.73, 2.22, 44.06], [-3.69, 3.71, 44.06], [-2.22, 6.66, 44.06], [-2.96, 1.49, 42.45], [1.48, 2.96, 42.45], [-2.22, 6.66, 40.82], [-3.7, 3.7, 40.82], [-0.74, 2.22, 40.82], [0.74, 5.18, 40.82], [0.0, 0.01, 39.18], [-1.48, 4.44, 39.18], [0.74, 5.18, 37.55], [-0.74, 2.22, 37.55], [-3.7, 3.7, 37.55], [-2.22, 6.66, 37.55], [-2.96, 1.49, 35.92], [1.48, 2.96, 35.92], [-2.22, 6.66, 34.29], [-3.7, 3.7, 34.28], [-0.74, 2.22, 34.29], [0.74, 5.18, 34.28], [0.0, 0.01, 32.65], [-1.48, 4.44, 32.65], [0.75, 5.17, 31.04], [-0.74, 2.22, 31.04], [-3.7, 3.71, 31.04], [-2.22, 6.67, 31.03], [-2.96, 1.48, 29.42], [1.48, 2.96, 29.38], [-2.22, 6.79, 27.8], [-3.72, 3.69, 27.78], [-0.73, 2.1, 27.8], [0.77, 5.19, 27.78], [-1.48, 4.44, 26.55]], "relaxed_positions_A": [[-2.96, 2.96, 7.61], [-1.48, 4.44, 7.59], [-1.48, 4.44, 9.7], [-2.96, 2.96, 9.71], [-0.0, 5.92, 11.79], [-1.48, 4.44, 11.81], [-1.48, 4.44, 13.89], [-2.96, 5.92, 13.89], [-2.96, 2.96, 15.98], [-1.48, 4.44, 15.98], [-1.48, 4.44, 18.07], [0.0, 2.96, 18.07], [-2.96, 2.95, 20.18], [-1.48, 4.44, 20.17], [-1.48, 4.44, 22.25], [-2.96, 2.94, 22.29], [-2.99, 2.96, 24.45], [-1.48, 4.44, 24.3], [-2.96, 5.92, 7.61], [-1.48, 7.4, 7.59], [-1.48, 7.4, 9.7], [-2.96, 5.92, 9.71], [-2.96, 2.96, 11.79], [-1.48, 7.4, 11.81], [-1.48, 7.4, 13.89], [-2.96, 8.88, 13.89], [-2.96, 5.92, 15.98], [-1.48, 7.4, 15.98], [-1.48, 7.4, 18.07], [0.0, 5.92, 18.07], [-2.96, 5.92, 20.17], [-1.48, 7.4, 20.18], [-1.48, 7.4, 22.29], [-2.95, 5.92, 22.26], [-2.99, 5.91, 24.32], [-1.5, 7.37, 24.49], [2.96, 5.92, 7.61], [-4.44, 4.44, 7.59], [-4.44, 4.44, 9.7], [2.96, 5.92, 9.71], [-2.96, 5.92, 11.79], [-4.44, 4.44, 11.81], [-4.44, 4.44, 13.89], [0.0, 2.96, 13.89], [0.0, 0.0, 15.98], [-4.44, 4.44, 15.98], [-4.44, 4.44, 18.07], [-2.96, 2.96, 18.07], [-5.92, 2.96, 20.18], [-4.44, 4.44, 20.17], [-4.44, 4.43, 22.27], [-5.92, 2.96, 22.28], [-5.92, 2.96, 24.41], [-4.45, 4.45, 24.34], [-0.0, 2.96, 7.61], [1.48, 4.44, 7.59], [1.48, 4.44, 9.7], [-0.0, 2.96, 9.71], [2.96, 5.92, 11.79], [1.48, 4.44, 11.81], [1.48, 4.44, 13.89], [0.0, 5.92, 13.89], [0.0, 2.96, 15.98], [1.48, 4.44, 15.98], [1.48, 4.44, 18.07], [-2.96, 5.92, 18.07], [0.0, 2.96, 20.17], [1.48, 4.44, 20.17], [1.48, 4.45, 22.27], [-0.01, 2.96, 22.26], [0.04, 2.97, 24.32], [1.49, 4.43, 24.34], [-0.0, 5.92, 7.61], [-1.48, 1.48, 7.59], [-1.48, 1.48, 9.7], [-0.0, 5.92, 9.71], [-0.0, 2.96, 11.79], [-1.48, 1.48, 11.81], [-1.48, 1.48, 13.89], [-2.96, 2.96, 13.89], [0.0, 5.92, 15.98], [-1.48, 1.48, 15.98], [-1.48, 1.48, 18.07], [2.96, 5.92, 18.07], [0.0, 5.92, 20.18], [-1.48, 1.48, 20.18], [-1.48, 1.48, 22.29], [0.0, 5.93, 22.29], [0.03, 5.91, 24.45], [-1.46, 1.51, 24.49], [-2.95, 1.48, 48.44], [-2.33, 6.62, 47.33], [-3.71, 3.77, 47.39], [-0.62, 2.26, 47.33], [0.76, 5.12, 47.39], [0.0, 0.01, 45.73], [-1.47, 4.45, 45.72], [0.75, 5.18, 44.09], [-0.73, 2.22, 44.09], [-3.69, 3.7, 44.09], [-2.21, 6.66, 44.09], [-2.96, 1.48, 42.48], [1.48, 2.96, 42.48], [-2.22, 6.66, 40.85], [-3.7, 3.7, 40.84], [-0.74, 2.22, 40.85], [0.74, 5.18, 40.84], [0.0, 0.0, 39.21], [-1.48, 4.44, 39.21], [0.74, 5.18, 37.58], [-0.74, 2.22, 37.58], [-3.7, 3.7, 37.58], [-2.22, 6.66, 37.58], [-2.96, 1.48, 35.95], [1.48, 2.96, 35.95], [-2.22, 6.66, 34.31], [-3.7, 3.7, 34.31], [-0.74, 2.22, 34.31], [0.74, 5.18, 34.31], [0.0, 0.0, 32.68], [-1.48, 4.44, 32.68], [0.74, 5.17, 31.06], [-0.73, 2.22, 31.05], [-3.69, 3.71, 31.06], [-2.22, 6.67, 31.05], [-2.96, 1.48, 29.46], [1.48, 2.96, 29.43], [-2.21, 6.79, 27.79], [-3.74, 3.71, 27.8], [-0.74, 2.09, 27.79], [0.78, 5.18, 27.8], [-1.48, 4.44, 26.57]], "largest_force_eV_per_A": 0.01}, "notes_on_the_results": {"warnings": ["YPtSb's bare levels, and so the dipole, are those of its partly filled plane, and may be far from a real surface's. So may the line-up, where the crystals hardly bond."]}, "run_times": ["structure search with the learned potential PET-MAD and D3 (132 atoms): 111 s on 16 vCPUs (AMD EPYC).", "r²SCAN+rVV10 potentials and edges of a bulk crystal in our DFT code, 2 runs (2 to 3 atoms): 6 s each on 16 vCPUs (AMD EPYC, Intel Xeon).", "HSE06 band edges of a bulk crystal in our DFT code, 2 runs (2 to 3 atoms): 4 to 9 s each on 16 vCPUs (AMD EPYC).", "r²SCAN+rVV10 relaxation of a slab in our DFT code, 3 runs (42 to 132 atoms): 118 to 911 s each on 16 vCPUs (AMD EPYC, Intel Xeon).", "r²SCAN+rVV10 single point of a slab in our DFT code, 3 runs (42 to 132 atoms): 35 to 385 s each on 16 vCPUs (AMD EPYC, Intel Xeon)."]}